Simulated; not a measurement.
{"material": "P6₃/mmc Co(0001) on R-3m CdCl₂(0001)", "family": "metals on semiconductors and insulators", "design": {"substrate": "CdCl2", "film": "Co", "fit": 1}, "method": "One abrupt interface between two stoichiometric slabs in vacuum, at 0 K, with the film strained to the substrate. Indices are on the axes of each space group's standard setting. Each crystal was relaxed beforehand in r²SCAN+rVV10 in VASP. The learned potential PET-MAD ranked its faces and endings, and with D3 chose the arrangement, and but for magnetic metals and some other magnets set the film's thinning and inner displacements and each slab's far face, which DFT holds as they are. r²SCAN+rVV10 in our DFT code (PAW, 480 eV, dipole correction) relaxed up to 6 Å on each side of the interface, and the same atoms of each slab alone, for up to three pairs of endings. The values are those of the pair with the highest work of separation less the cost of its two cuts, which is the potential's less what the bare slabs gain in DFT. Band edges are those of the unstrained bulk crystals in HSE06, plus any spin–orbit shift from r²SCAN in VASP, lined up by the atoms' potentials in each slab's middle, and followed to the interface along any field there.", "check_against_measurements": {"summary": "The barriers were compared with published measurements on 249 pairs, whatever face was measured and with a pair's two barriers related by its measured gap, and were 0.45 eV off for electrons and 0.53 for holes (root mean square), with the largest misses on wide gaps. Their differences between two substrates under one metal beat predicting none, though for electrons only narrowly without the gaps of over 5 eV, but those between two metals on one substrate didn't: they were 0.44 eV off against 0.38, though 70% of those measured at 0.2 eV or more had the right sign. The works were compared with those of 62 pairs, mostly from liquid drops on ceramics or glass and then raised by 28% (the median by which the solid metals' calculated surface energies exceed their liquids' measured surface tensions), and were 0.76 J/m² too high on average, most of all on nitrides, SiC and diamond, and their differences were worse than predicting none (1.04 against 0.54 J/m²). The dipole is unchecked. Where two metals' barriers were calculated to differ by 0.65 eV or more, the measured difference was typically a third of that, so a ranking of metals is the calculation's, and may not hold in real contacts. The 25 electron barriers that were calculated at 0.6 eV or less, with 1.5 eV or more for holes, were 0.5 eV too low on average. About a fifth of the library was added after this comparison: most of its magnets, ordered alloys and semimetals, every crystal of over 24 atoms, and those with Pr, Nd or a noble gas. Eleven electron barriers with those metals, seven of them Cr's, were then 0.77 eV off, or 0.43 without Cr on BN, which was 2.2 eV too low. Three more were stopped unfinished.", "properties": {"electron barrier": {"bar": "missed, with an error in a change of substrate of 0.63 eV, against a bar of 0.40 and 1.31 for predicting no change", "least_change_taken_as_resolved": "0.65 eV"}, "hole barrier": {"bar": "missed, with an error in a change of substrate of 0.80 eV, against a bar of 0.40 and 1.71 for predicting no change", "least_change_taken_as_resolved": "0.8 eV"}}, "failed": {"a barrier's change between two metals on one substrate": "an error of 0.44 eV, against a bar of 0.40 and 0.38 for predicting no change", "work of separation": "an error in a change of 1.04 J/m², against a bar of 0.45 and 0.54 for predicting no change"}}, "known_limit": "Against measurements of liquid metals on crystals with a gap, this method's works of separation did worse than predicting no change. They are those of ideal, clean faces, and can be many times the measured ones, above all on diamond, SiC and nitrides. Our DFT code often warns that a k-mesh, which is shifted off Γ, lacks the crystal's symmetry. For 107 bulk crystals with that warning, the HSE06 gaps were within 0.1 eV of VASP's. Its effect on the slabs is untested.", "warnings": ["Nothing tests how far the two crystals would react in time, or whether this interface could be grown. Other faces, endings or oxygen contents can give very different values."], "caution": "Some of these results are doubtful; see the notes after them.", "substrate": {"formula": "CdCl2", "space_group": "R-3m", "lattice_lengths_A": [3.84, 3.84, 17.376], "face": "(0001)", "cells_in_the_ending": 1, "outer_planes_before_relaxing": "Cl, Cd at 1.4 Å, Cl at 2.9 Å", "on_the_relaxed_bare_face": "each element's outermost atom lies at a depth of 0.0 Å for Cl and 1.4 Å for Cd", "hse06_gap_eV": 4.86, "r2scan_rvv10_gap_without_spin_orbit_coupling_eV": 4.06, "spin_orbit_coupling_included": true, "bare_ionisation_energy_eV": 8.77, "bare_electron_affinity_eV": 3.91}, "film": {"formula": "Co", "space_group": "P6_3/mmc", "lattice_lengths_A": [2.466, 2.466, 4.003], "face": "(0001)", "cells_in_the_ending": 1, "outer_planes_before_relaxing": "Co, Co at 2.0 Å", "note": "The lattice lengths are the unstrained crystal's, and the bare levels the strained film's.", "bare_work_function_eV": 4.97}, "fit": "7 cells of Co(0001) on 3 of CdCl₂(0001), with [5-4-10] along [10-10], in 38.3 Å² and 78 atoms; the film is strained by +1.9% and +1.9% in the plane and −2.1% along its normal", "values": {"electron_barrier_eV": 0.24, "hole_barrier_eV": 4.62, "work_of_separation_J_per_m2": 0.32, "shortest_distance_across_A": 2.67, "interface_dipole_eV": 0.82}, "standard_errors": {"electron_barrier_eV": 0.2, "hole_barrier_eV": 0.2, "interface_dipole_eV": 0.2}, "definitions": {"electron_barrier_eV": "The substrate's conduction edge less the Fermi level.", "hole_barrier_eV": "The Fermi level less the substrate's valence edge.", "work_of_separation_J_per_m2": "The energy to part the interface into two relaxed slabs, with the film still strained.", "shortest_distance_across_A": "The shortest distance between an atom of the substrate and one of the film.", "interface_dipole_eV": "How far joining raises the film's levels against the substrate's, from where a common vacuum level puts them.", "standard_errors": "Rough allowances for tied endings, a field in a slab, charge in r²SCAN's bands or a semimetal's gap on the k-mesh. They aren't statistical, and leave out the method's own error."}, "search": ["the learned potential PET-MAD, with D3's dispersion, relaxed 32 placings, and has a work of separation of 0.50 J/m² for this one", "CdCl₂ ends, before relaxing and in one cell of its face, in Cl, Cd at 1.4 Å, Cl at 2.9 Å", "Co ends, before relaxing and in one cell of its face, in Co, Co at 2.0 Å", "the potential has no spin, and was given Ni in place of Co", "in the search, ferromagnetic Co kept its bulk's structure throughout"], "other_endings": [], "bonding": "shortest distance across 2.67 Å (Co–Cl, the film's atom first); contacts within 1.17 times their covalent radii and 0.7 Å of both atoms' shortest: Co–Cl 2.6 per nm² at 2.67 Å", "structure": {"cell_A": [[0.0, 6.651, 0.0], [-5.76, -3.326, 0.0], [0.0, 0.0, 46.08]], "symbols": "Cl Cd Cl Cl Cd Cl Cl Cd Cl Cl Cd Cl Cl Cd Cl Cl Cd Cl Cl Cd Cl Cl Cd Cl Cl Cd Cl Cl Cd Cl Cl Cd Cl Cl Cd Cl Co Co Co Co Co Co Co Co Co Co Co Co Co Co Co Co Co Co Co Co Co Co Co Co Co Co Co Co Co Co Co Co Co Co Co Co Co Co Co Co Co Co", "substrate_atoms": 36, "positions_from_the_learned_potential_A": [[-1.92, 1.11, 6.82], [-1.92, 3.32, 8.26], [-3.84, 2.22, 9.7], [-1.92, 3.33, 12.66], [-3.84, 2.22, 14.1], [-1.92, 1.11, 15.54], [-3.84, 2.22, 18.45], [-1.92, 1.11, 19.89], [-1.92, 3.33, 21.33], [-1.87, 1.19, 24.24], [-3.87, 0.0, 25.33], [-3.93, 2.08, 27.1], [-3.84, 4.43, 6.82], [-3.84, -0.0, 8.26], [-0.0, 2.22, 9.7], [-3.84, -0.0, 12.66], [-0.0, 2.22, 14.1], [-3.84, -2.22, 15.54], [-0.0, 2.22, 18.45], [-3.84, -2.22, 19.89], [-3.84, -0.0, 21.33], [-3.83, 4.33, 24.23], [-0.03, 0.0, 25.65], [-5.63, -1.08, 27.1], [-0.0, 4.43, 6.82], [-0.0, -0.0, 8.26], [-1.92, -1.11, 9.7], [-0.0, -0.0, 12.66], [-1.92, -1.11, 14.1], [-0.0, 4.43, 15.54], [-1.92, -1.11, 18.45], [-0.0, 4.43, 19.89], [-0.0, -0.0, 21.33], [-0.14, 4.46, 24.24], [-1.95, 3.33, 25.82], [-2.05, -0.99, 27.09], [-4.46, 2.86, 39.26], [-3.37, 3.81, 37.3], [-4.46, 2.86, 35.34], [-3.37, 3.81, 33.38], [-4.46, 2.86, 31.42], [-3.37, 3.81, 29.47], [-1.99, 3.34, 39.26], [-0.9, 4.29, 37.3], [-1.99, 3.34, 35.34], [-0.9, 4.29, 33.38], [-1.99, 3.34, 31.42], [-0.9, 4.29, 29.47], [-2.82, 0.96, 39.26], [-1.72, 1.91, 37.3], [-2.82, 0.96, 35.34], [-1.72, 1.91, 33.38], [-2.82, 0.96, 31.42], [-1.72, 1.91, 29.47], [-5.29, 0.49, 39.26], [-4.19, 1.44, 37.3], [-5.29, 0.49, 35.34], [-4.19, 1.44, 33.38], [-5.29, 0.49, 31.42], [-4.19, 1.44, 29.47], [-0.35, 1.44, 39.26], [-5.01, -0.94, 37.3], [-0.35, 1.44, 35.34], [-5.01, -0.94, 33.38], [-0.35, 1.44, 31.42], [-5.01, -0.94, 29.47], [-1.17, 5.71, 39.26], [-0.07, 0.01, 37.3], [-1.17, 5.71, 35.34], [-0.07, 0.01, 33.38], [-1.17, 5.71, 31.42], [-0.07, 0.01, 29.47], [-3.64, -1.41, 39.26], [-2.54, -0.46, 37.3], [-3.64, -1.41, 35.34], [-2.54, -0.46, 33.38], [-3.64, -1.41, 31.42], [-2.54, -0.46, 29.47]], "relaxed_positions_A": [[-1.92, 1.11, 6.82], [-1.92, 3.32, 8.26], [-3.84, 2.22, 9.7], [-1.92, 3.33, 12.66], [-3.84, 2.22, 14.1], [-1.92, 1.11, 15.54], [-3.84, 2.22, 18.45], [-1.92, 1.11, 19.89], [-1.92, 3.33, 21.33], [-1.89, 1.2, 24.09], [-3.87, 0.0, 25.27], [-3.94, 2.11, 26.93], [-3.84, 4.43, 6.82], [-3.84, -0.0, 8.26], [-0.0, 2.22, 9.7], [-3.84, 0.0, 12.66], [0.0, 2.22, 14.1], [-3.84, -2.22, 15.54], [0.0, 2.22, 18.45], [-3.84, -2.22, 19.89], [-3.84, 0.0, 21.33], [-3.81, 4.34, 24.09], [-0.03, 0.0, 25.48], [-5.65, -1.11, 26.93], [-0.0, 4.43, 6.82], [-0.0, -0.0, 8.26], [-1.92, -1.11, 9.7], [0.0, 0.0, 12.66], [-1.92, -1.11, 14.1], [0.0, 4.43, 15.54], [-1.92, -1.11, 18.45], [0.0, 4.43, 19.89], [0.0, 0.0, 21.33], [-0.13, 4.44, 24.09], [-1.95, 3.33, 25.71], [-2.01, -0.99, 26.93], [-4.46, 2.86, 39.35], [-3.37, 3.81, 37.39], [-4.46, 2.86, 35.43], [-3.37, 3.82, 33.49], [-4.45, 2.85, 31.46], [-3.36, 3.81, 29.59], [-1.99, 3.34, 39.35], [-0.9, 4.29, 37.39], [-1.99, 3.34, 35.43], [-0.9, 4.28, 33.49], [-1.99, 3.34, 31.48], [-0.9, 4.29, 29.59], [-2.82, 0.96, 39.35], [-1.72, 1.91, 37.39], [-2.82, 0.96, 35.43], [-1.73, 1.91, 33.49], [-2.82, 0.95, 31.44], [-1.72, 1.91, 29.59], [-5.29, 0.49, 39.35], [-4.19, 1.44, 37.39], [-5.29, 0.49, 35.43], [-4.19, 1.44, 33.49], [-5.27, 0.49, 31.43], [-4.18, 1.46, 29.52], [-0.35, 1.44, 39.35], [-5.01, -0.94, 37.39], [-0.35, 1.44, 35.43], [-5.02, -0.94, 33.49], [-0.34, 1.45, 31.46], [-5.03, -0.95, 29.52], [-1.17, 5.71, 39.35], [-0.07, 0.01, 37.39], [-1.17, 5.71, 35.43], [-0.08, 0.01, 33.49], [-1.18, 5.71, 31.46], [-0.07, 0.01, 29.61], [-3.64, -1.41, 39.35], [-2.54, -0.46, 37.39], [-3.64, -1.41, 35.43], [-2.55, -0.47, 33.49], [-3.64, -1.4, 31.44], [-2.53, -0.48, 29.53]], "largest_force_eV_per_A": 0.041}, "notes_on_the_results": {"warnings": ["The Fermi level has reached r²SCAN's own conduction band, whose carriers hold it back, so the barriers are less sure. The edges are read just behind the relaxed atoms."]}, "run_times": ["structure search with the learned potential PET-MAD and D3 (78 atoms): 70 s on 16 vCPUs (Intel Xeon).", "r²SCAN+rVV10 potentials and edges of a bulk crystal in our DFT code (3 atoms): 5 s on 16 vCPUs (AMD EPYC).", "HSE06 band edges of a bulk crystal in our DFT code (3 atoms): 5 s on 16 vCPUs (AMD EPYC).", "r²SCAN+rVV10 relaxation of a slab in our DFT code, 3 runs (36 to 78 atoms): 26 to 1,242 s each on 16 vCPUs (AMD EPYC).", "r²SCAN+rVV10 single point of a slab in our DFT code (78 atoms): 487 s on 60 vCPUs (AMD EPYC).", "r²SCAN+rVV10 single point of a slab in our DFT code, 2 runs (36 to 42 atoms): 41 to 186 s each on 16 vCPUs (AMD EPYC)."]}